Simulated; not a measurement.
{"formula": "La2GeO4Se", "space_group": "Pbcm", "property": "band gap", "method": {"name": "HSE06, without phonons or spin–orbit coupling, but for the values that name the coupling", "program": "dft", "known_error": "In our tests on 150 semiconductors to which it gave 1 to 4 eV, HSE06 missed the measured gap by 0.3 eV on average, and was up to about 1 eV too narrow in ionic ones."}, "structure": {"cell": {"a": 6.397, "b": 7.41, "c": 11.411}, "sites": [["La", "4c", 0.1053, 0.25, 0], ["La", "4d", 0.3688, 0.5315, 0.25], ["Ge", "4c", 0.61, 0.25, 0], ["O", "8e", 0.2245, 0.5691, 0.0361], ["O", "8e", 0.4403, 0.2402, 0.6217], ["Se", "4d", 0.0828, 0.8836, 0.25]], "relaxed_in": "r²SCAN", "starting_structure": "a guess, made by putting other elements into another crystal's structure, and relaxing or resizing it with learned potentials"}, "values": {"band_gap_eV": 3.38, "gap_type": "direct", "valence_top_at": "Γ", "conduction_bottom_at": "Γ", "least_direct_gap_eV": 3.38, "band_gap_with_spin_orbit_eV": 3.36}, "ground_state": {"method": "r²SCAN", "program": "dft", "energy_above_hull_meV_per_atom": 0, "band_gap_eV": 2.78, "magnetic_order": "none"}, "notes_on_the_results": {"notes": ["The gap with spin–orbit coupling is HSE06's, less the 0.02 eV that the coupling takes from the gap in r²SCAN on this structure."]}, "run_times": {"this_property": ["HSE06 single point with band energies (32 atoms, 18 k-points, bands at 7 k-points): 1.7 min on 16 vCPUs (AMD EPYC).", "r²SCAN+SOC single point with band energies (32 atoms, 18 k-points, with a search for the band edges over many further k-points): 52 s on 16 vCPUs (AMD EPYC).", "Together these used 41 vCPU-minutes.", "Of these, the runs added for a study of the band edges with spin–orbit coupling (methods run: r²SCAN+SOC) used 14 vCPU-minutes.", "A calculation may also rest on runs that weren't added for it."]}}